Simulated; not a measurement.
{"formula": "Rb3Cm(PO4)2", "space_group": "P-3m1", "property": "effective masses", "method": {"name": "r²SCAN without spin–orbit coupling or phonons, as the bare bands' conductivity masses, averaged over each edge's carriers at 300 K", "program": "The DFT code and BoltzTraP2 26.3.1"}, "notes": ["A carrier's mass is the harmonic mean over directions.", "The distance to the next band is the least at one k-point, among the states within 0.1 eV of the edge.", "The masses are averaged over magnetic domains.", "The moments are held in their order, which a real crystal may have lost at 300 K. Another order, even of nearly the same energy, can halve or double a heavy mass.", "Values are capped at 50 mₑ. A heavier mass is only rough, and the interpolation's noise can make it far too light.", "In reality an actinide's 5f bands are much changed by spin–orbit coupling and by correlation, which are left out, so the figures for any edge that is made of them are only a rough guide.", "The remaining notes are on the crystal's structure and ground state.", "Nearly all the compounds of Cm from which the hull is built are copies of like elements' compounds, so a missing competing phase is likelier than usual.", "The gap in r²SCAN is typically 20 to 30% too narrow, by our tests.", "With spin–orbit coupling a gap in r²SCAN is usually too narrow, so it needn't be nearer the real one than the gap without.", "r²SCAN can choose the wrong magnetic order, or give one to a crystal that really has none."], "caution": "Some of these results are doubtful; see the notes after them.", "values": {"electron_mass_mₑ": "over 50", "electron_masses_by_direction_mₑ": {"in the ab plane": "over 50", "along c": "over 50"}, "electron_density_of_states_mass_mₑ": 23, "effective_density_of_conduction_states_at_300_K_per_cm3": 2.7e+21, "distance_to_the_next_conduction_band_of_its_spin_eV": 0.21, "hole_mass_mₑ": 9.9, "hole_masses_by_direction_mₑ": {"in the ab plane": 8.0, "along c": 19}, "hole_density_of_states_mass_mₑ": 6.9, "effective_density_of_valence_states_at_300_K_per_cm3": 4.5e+20, "distance_to_the_next_valence_band_of_its_spin_eV": 0.17}, "structure": {"cell": {"a": 5.801, "c": 8.104}, "sites": [["Rb", "1a", 0, 0, 0], ["Rb", "2d", "1/3", "2/3", 0.2555], ["Cm", "1b", 0, 0, 0.5], ["P", "2d", "1/3", "2/3", 0.7357], ["O", "2d", "1/3", "2/3", 0.9222], ["O", "6i", 0.1883, 0.8117, 0.6681]], "relaxed_in": "r²SCAN", "starting_structure": "a guess, made by putting other elements into another crystal's structure, with its cell estimated from like compounds, by learned potentials and a fit to DFT's volumes"}, "ground_state": {"method": "r²SCAN", "program": "dft", "energy_above_hull_meV_per_atom": 0, "magnetic_order": "antiferromagnetic", "kind_of_order_is_decided_in_this_method": false}, "notes_on_the_results": {"notes": ["Electrons: 2100 mₑ in the ab plane and 89 along c, with a harmonic mean of 240. Their density-of-states mass, with all bands and valleys, is 22.6 mₑ. At the edge's own wavevector, the next band of its spin lies 0.23 eV higher. Among the states within 0.1 eV of the edge, that vertical distance falls to about 0.21 eV.", "The magnetic cell is twice as large as the crystal's primitive cell. That folds the bands, so the next band can be the same one, brought from another wavevector.", "The remaining notes are on the crystal's structure and ground state.", "The magnetic order is undecided, since the lowest states are too close to rank with confidence.", "The gap depends on the order: in r²SCAN and on the same k-points, another state, with a net moment of 7.0 μB per formula unit, has a gap that is 0.06 eV narrower."], "on_the_method": {"known_error": "We have no test on magnets or on bands as narrow as its electrons' and holes', whose masses depend strongly on the functional, and whose real carriers often hop as small polarons."}}, "run_times": {"this_property": ["r²SCAN single point with band energies, 4 runs (28 atoms, 120 k-points, spin-polarised): from 96 s (bands at 39 k-points) to 13 min (bands at 320 k-points) on 16 vCPUs (Intel Xeon), summing to 28 min.", "BoltzTraP2, band interpolation and Boltzmann transport (28 atoms, 24 bands, 103 irreducible k-points): 8 s on 4 vCPUs (Intel Xeon).", "Together these used 7.4 vCPU-hours."]}}